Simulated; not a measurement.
{"series": "Thermal ALD from Ir(acac)(CO)2 and HCOOH", "what_changes": "the film or its face", "about": "These values are gathered from the members' own records, and the series may have further members that aren't given here. A pair of members is compared in the methods that have both. The methods disagree on it if two put it in opposite orders, each by more than any stated margin, and it's otherwise too close to tell if one is within that margin. Signs are counted likewise. A percentage is null where the mean size is within the margin. Agreement between methods doesn't show that they're right.", "quantities": [{"quantity": "the lowest temperature at which the film grows, limited or not, in K", "methods_and_checks": ["Our own mean-field simulations of thermal ALD on one face of the film, every 25 °C from 50 to 650 °C, with rate constants from plane-wave DFT: rev-vdW-DF2's structures and vibrations, and each functional's single points. Doses are 10 Pa of the precursor for 2 s and 100 Pa of each co-reactant for 10 s. optB88-vdW is close kin to rev-vdW-DF2, and RPBE has no dispersion, which can give a molecule a false barrier to landing. The model has only the film's own surface and buries free carbon only where a quantity says so, so it can miss the decomposition that ends a real window. It assumes that by-products never return, so that an uphill cycle can run, that a dose of Si or B limits itself, and that just one layer of a compound film can react in a cycle, and mixes freely. It also assumes that H and a co-reactant's own species don't crowd the precursor's, though in DFT's layers they do. Many windows rest on that, so a note gives rev-vdW-DF2's value with shared crowding where it differs. Each cycle has its own list of steps, whose choice can change a carbon-bearing precursor's growth hundreds of times, and decide whether there is any. A full layer can jam, since a step's products need their whole size in it, which can give a false lack of growth. Growth can be very sensitive to those sizes: making one residue 7% smaller cut one cycle's a hundredfold, and giving fragments that differ only in H their own sizes, in place of one, moved some onsets by over 200 K, in several functionals alike. Growth counts as the film's where it's near its composition, the precursor doesn't go on depositing with its residues, and no one foreign solid stays favoured, with over one atom a nm² of its foreign elements on the face, through all the doses (in unlimited growth, the precursor's) of the last cycle, or of most of the last ones where they swing. One usually is after some dose, so a real film may be impure. Growth doesn't count as self-limited where a longer dose of the precursor, or of a co-reactant with Al or Zn, was found to raise the deposit steeply, to several layers. All four functionals put every checked deposition from a halide, a carbonyl or RuO4 too far uphill, by about half of its enthalpy's mean size, so a lack of growth, or etching, may be false even where they agree. This model missed our pass mark against published processes (70% of each outcome right, and temperatures within 50 K, better than guessing their median and 75% in order). So did an earlier version, whose cases guided its changes. It ran at its own doses, on flat faces, and is fitted to no case, but wasn't built blind to any. Growth counted, self-limited or not, at any temperature that the paper tried, unless one foreign solid stayed favoured. The figures are rev-vdW-DF2's. Its new cases are too few for a pass. Of 6 processes that grew the metal, it grew it in 3, but all of those are just old cases with one more dose. In 6 that grew an oxide or a nitride, it grew no metal, but nothing else either. For 7 precursors, its temperatures of decomposition were a mean 219 K from the published ones (42% of the absolute temperature; +162 K with its sign), or 120 K (23%; +40 K) if their carbon can become graphite, against 85 K for guessing their median. Many of the published ones are only upper bounds, and one is disputed. On the old cases, which are no test of the changes, it grew the metal in 19 of the 24 that did (RPBE in 4, and rev-vdW-DF2 in 2 if every adsorbate crowds every other), and wrongly in 3 of the 11 that didn't. It was off by 78 K (16%; +58 K) in 18 lowest reported temperatures of growth, against 47 K for guessing, and by 267 K (50%; +255 K) in 8 of decomposition, or 126 K (24%; +37 K) with graphite, against 86 K. Temperatures outside 50 to 650 °C count as those ends, and without graphite 9 of the 15 precursors didn't decompose below 650 °C. Most of the processes that grew the metal burn the ligands of Ru, Rh or Ir, and none confirms the model's growth from a chloride, or of a silicide or an aluminide. The model also missed our pass mark on published processes for Co, Cu, Ni, Pt, W and four nitrides, with no silicide or aluminide among them. They were listed beforehand, but the model was then changed after runs on closely related cycles, and a few weren't calculated. In rev-vdW-DF2 it grew the metal in 13 of 15 that did (7 if every adsorbate crowds every other, and 4 in RPBE), though two of those were only a Cu precursor's own decomposition. The count stayed at 13 until more of nitrogen's steps were added, which made it 14, but that came after these results had been seen, so the gain is no test. It grew the metal in just 2 of 12 more that had been set aside as poorer tests. It grew a conducting nitride in 2 of 10 that did, and only from 450 °C. Of 28 that gave an oxide, another nitride or nothing, it wrongly grew the conductor in 11 (4 with that crowding), and nothing in 14. With O₂ or O₃ as the only co-reactant, all 12 processes of Co, Cu, Ni and W really gave oxides, but it gave the metal in 7. It was off by a mean 122 K (23% of the absolute temperature; +89 K with its sign) in 11 lowest reported temperatures of growth, most of all on the nitrides, against 79 K for guessing their median. In 11 temperatures of decomposition, many only bounds and none on Cu or Ni, it was off by 264 K (51%; +264 K), or 135 K (26%; +84 K) with graphite, against 66 K. Those figures count as 650 °C the 2 that didn't grow below that, and the 7 that didn't decompose (1 with graphite)."], "members": [{"member": "Ir(100)", "note": "With shared crowding, 848 K. The cycles already deposit from 523 K in rev-vdW-DF2 (solid C), 548 K in r²SCAN+rVV10 (solid C) and 523 K in optB88-vdW (solid C), and only the favouring of that solid keeps this from counting. How much of it would form wasn't calculated. The precursor's carbon has no sink in the model's main runs, so any that stays shuts the face, and limits the growth by assumption. A lack of deposition by the precursor alone, or a window's upper end, is therefore no sign that it's stable. In the other limit, if its carbon can also become graphite with no barrier, which may be too easy, the precursor alone first goes on depositing at 175 °C in rev-vdW-DF2. Only bare C atoms and chains become graphite, so any other fragments can jam the face, and delay that by over 100 K.", "rev-vdW-DF2": 798.0, "r²SCAN+rVV10": 898.0, "optB88-vdW": 798.0, "RPBE": 623.0}, {"member": "Ir(111)", "note": "None up to 923 K in rev-vdW-DF2, r²SCAN+rVV10 and RPBE. The cycles already deposit from 498 K in rev-vdW-DF2 (solid C), 523 K in r²SCAN+rVV10 (solid C) and 498 K in optB88-vdW (solid C), and only the favouring of that solid keeps this from counting. How much of it would form wasn't calculated. The precursor's carbon has no sink in the model's main runs, so any that stays shuts the face, and limits the growth by assumption. A lack of deposition by the precursor alone, or a window's upper end, is therefore no sign that it's stable. In the other limit, if its carbon can also become graphite with no barrier, which may be too easy, the precursor alone first goes on depositing at 175 °C in rev-vdW-DF2. Only bare C atoms and chains become graphite, so any other fragments can jam the face, and delay that by over 100 K.", "optB88-vdW": 598.0}, {"member": "Ir(211)", "note": "None up to 923 K in optB88-vdW and RPBE. With shared crowding, 673 K. The cycles already deposit from 498 K in rev-vdW-DF2 (solid C), 548 K in r²SCAN+rVV10 (solid C), 473 K in optB88-vdW (solid C) and 698 K in RPBE (solid C), and only the favouring of that solid keeps this from counting. How much of it would form wasn't calculated. At 375 °C rev-vdW-DF2 favours solid C after Ir(acac)(CO)2, by 1.12 eV an atom. The model keeps such atoms on top, for another dose to remove, so a real film may be less pure, or that solid. In the model all sites are alike, and each fragment and top has the best place that was found, so on this face every site can act as the step's edge, and the terraces have no paths of their own. As the precursor lands, a ligand already lets go of much of its hold on the metal, so its binding includes that, and its first barriers aren't those of the whole molecule. Whether a search finds such a form is partly chance, and can make similar precursors' binding differ by over 2 eV. The precursor's carbon has no sink in the model's main runs, so any that stays shuts the face, and limits the growth by assumption. A lack of deposition by the precursor alone, or a window's upper end, is therefore no sign that it's stable. In the other limit, if its carbon can also become graphite with no barrier, which may be too easy, the precursor alone first goes on depositing at 200 °C in rev-vdW-DF2. Only bare C atoms and chains become graphite, so any other fragments can jam the face, and delay that by over 100 K.", "rev-vdW-DF2": 598.0, "r²SCAN+rVV10": 623.0}], "agreement": {"margin": 25.0, "all methods but RPBE": {"on_each_member's_sign": {"agree": 2, "disagree": 0}, "on_each_pair's_order": {"agree": 1, "disagree": 0}}, "all methods": {"on_each_member's_sign": {"agree": 2, "disagree": 0}, "on_each_pair's_order": {"agree": 1, "disagree": 0}}, "r²SCAN+rVV10 against rev-vdW-DF2": {"on_each_member's_sign": {"agree": 2, "disagree": 0}, "on_each_pair's_order": {"agree": 1, "disagree": 0}, "mean_difference": 62.5, "mean_absolute_difference_as_percent_of_the_mean_size": 9.0, "mean_absolute_difference_in_changes_between_members_as_percent_of_their_mean_size": 37.5}}}, {"quantity": "the lowest temperature at which the precursor by itself goes on depositing its metal, or a carbide, nitride, oxide or phosphide of it, in K", "methods_and_checks": ["Our own mean-field simulations of thermal ALD on one face of the film, every 25 °C from 50 to 650 °C, with rate constants from plane-wave DFT: rev-vdW-DF2's structures and vibrations, and each functional's single points. Doses are 10 Pa of the precursor for 2 s and 100 Pa of each co-reactant for 10 s. optB88-vdW is close kin to rev-vdW-DF2, and RPBE has no dispersion, which can give a molecule a false barrier to landing. The model has only the film's own surface and buries free carbon only where a quantity says so, so it can miss the decomposition that ends a real window. It assumes that by-products never return, so that an uphill cycle can run, that a dose of Si or B limits itself, and that just one layer of a compound film can react in a cycle, and mixes freely. It also assumes that H and a co-reactant's own species don't crowd the precursor's, though in DFT's layers they do. Many windows rest on that, so a note gives rev-vdW-DF2's value with shared crowding where it differs. Each cycle has its own list of steps, whose choice can change a carbon-bearing precursor's growth hundreds of times, and decide whether there is any. A full layer can jam, since a step's products need their whole size in it, which can give a false lack of growth. Growth can be very sensitive to those sizes: making one residue 7% smaller cut one cycle's a hundredfold, and giving fragments that differ only in H their own sizes, in place of one, moved some onsets by over 200 K, in several functionals alike. Growth counts as the film's where it's near its composition, the precursor doesn't go on depositing with its residues, and no one foreign solid stays favoured, with over one atom a nm² of its foreign elements on the face, through all the doses (in unlimited growth, the precursor's) of the last cycle, or of most of the last ones where they swing. One usually is after some dose, so a real film may be impure. Growth doesn't count as self-limited where a longer dose of the precursor, or of a co-reactant with Al or Zn, was found to raise the deposit steeply, to several layers. All four functionals put every checked deposition from a halide, a carbonyl or RuO4 too far uphill, by about half of its enthalpy's mean size, so a lack of growth, or etching, may be false even where they agree. This model missed our pass mark against published processes (70% of each outcome right, and temperatures within 50 K, better than guessing their median and 75% in order). So did an earlier version, whose cases guided its changes. It ran at its own doses, on flat faces, and is fitted to no case, but wasn't built blind to any. Growth counted, self-limited or not, at any temperature that the paper tried, unless one foreign solid stayed favoured. The figures are rev-vdW-DF2's. Its new cases are too few for a pass. Of 6 processes that grew the metal, it grew it in 3, but all of those are just old cases with one more dose. In 6 that grew an oxide or a nitride, it grew no metal, but nothing else either. For 7 precursors, its temperatures of decomposition were a mean 219 K from the published ones (42% of the absolute temperature; +162 K with its sign), or 120 K (23%; +40 K) if their carbon can become graphite, against 85 K for guessing their median. Many of the published ones are only upper bounds, and one is disputed. On the old cases, which are no test of the changes, it grew the metal in 19 of the 24 that did (RPBE in 4, and rev-vdW-DF2 in 2 if every adsorbate crowds every other), and wrongly in 3 of the 11 that didn't. It was off by 78 K (16%; +58 K) in 18 lowest reported temperatures of growth, against 47 K for guessing, and by 267 K (50%; +255 K) in 8 of decomposition, or 126 K (24%; +37 K) with graphite, against 86 K. Temperatures outside 50 to 650 °C count as those ends, and without graphite 9 of the 15 precursors didn't decompose below 650 °C. Most of the processes that grew the metal burn the ligands of Ru, Rh or Ir, and none confirms the model's growth from a chloride, or of a silicide or an aluminide. The model also missed our pass mark on published processes for Co, Cu, Ni, Pt, W and four nitrides, with no silicide or aluminide among them. They were listed beforehand, but the model was then changed after runs on closely related cycles, and a few weren't calculated. In rev-vdW-DF2 it grew the metal in 13 of 15 that did (7 if every adsorbate crowds every other, and 4 in RPBE), though two of those were only a Cu precursor's own decomposition. The count stayed at 13 until more of nitrogen's steps were added, which made it 14, but that came after these results had been seen, so the gain is no test. It grew the metal in just 2 of 12 more that had been set aside as poorer tests. It grew a conducting nitride in 2 of 10 that did, and only from 450 °C. Of 28 that gave an oxide, another nitride or nothing, it wrongly grew the conductor in 11 (4 with that crowding), and nothing in 14. With O₂ or O₃ as the only co-reactant, all 12 processes of Co, Cu, Ni and W really gave oxides, but it gave the metal in 7. It was off by a mean 122 K (23% of the absolute temperature; +89 K with its sign) in 11 lowest reported temperatures of growth, most of all on the nitrides, against 79 K for guessing their median. In 11 temperatures of decomposition, many only bounds and none on Cu or Ni, it was off by 264 K (51%; +264 K), or 135 K (26%; +84 K) with graphite, against 66 K. Those figures count as 650 °C the 2 that didn't grow below that, and the 7 that didn't decompose (1 with graphite)."], "members": [{"member": "Ir(100)", "note": "No temperature can be given in rev-vdW-DF2, r²SCAN+rVV10, optB88-vdW and RPBE. The precursor's carbon has no sink in the model's main runs, so any that stays shuts the face, and limits the growth by assumption. A lack of deposition by the precursor alone, or a window's upper end, is therefore no sign that it's stable. In the other limit, if its carbon can also become graphite with no barrier, which may be too easy, the precursor alone first goes on depositing at 175 °C in rev-vdW-DF2. Only bare C atoms and chains become graphite, so any other fragments can jam the face, and delay that by over 100 K."}, {"member": "Ir(111)", "note": "No temperature can be given in RPBE. The precursor's carbon has no sink in the model's main runs, so any that stays shuts the face, and limits the growth by assumption. A lack of deposition by the precursor alone, or a window's upper end, is therefore no sign that it's stable. In the other limit, if its carbon can also become graphite with no barrier, which may be too easy, the precursor alone first goes on depositing at 175 °C in rev-vdW-DF2. Only bare C atoms and chains become graphite, so any other fragments can jam the face, and delay that by over 100 K.", "rev-vdW-DF2": 573.0, "r²SCAN+rVV10": 598.0, "optB88-vdW": 573.0}, {"member": "Ir(211)", "note": "No temperature can be given in RPBE. With shared crowding, 648 K. In the model all sites are alike, and each fragment and top has the best place that was found, so on this face every site can act as the step's edge, and the terraces have no paths of their own. As the precursor lands, a ligand already lets go of much of its hold on the metal, so its binding includes that, and its first barriers aren't those of the whole molecule. Whether a search finds such a form is partly chance, and can make similar precursors' binding differ by over 2 eV. The precursor's carbon has no sink in the model's main runs, so any that stays shuts the face, and limits the growth by assumption. A lack of deposition by the precursor alone, or a window's upper end, is therefore no sign that it's stable. In the other limit, if its carbon can also become graphite with no barrier, which may be too easy, the precursor alone first goes on depositing at 200 °C in rev-vdW-DF2. Only bare C atoms and chains become graphite, so any other fragments can jam the face, and delay that by over 100 K.", "rev-vdW-DF2": 898.0, "r²SCAN+rVV10": 823.0, "optB88-vdW": 523.0}], "agreement": {"margin": 25.0, "all methods": {"on_each_member's_sign": {"agree": 2, "disagree": 0}, "on_each_pair's_order": {"agree": 0, "disagree": 1}}, "r²SCAN+rVV10 against rev-vdW-DF2": {"on_each_member's_sign": {"agree": 2, "disagree": 0}, "on_each_pair's_order": {"agree": 1, "disagree": 0}, "mean_difference": -25.0, "mean_absolute_difference_as_percent_of_the_mean_size": 6.8, "mean_absolute_difference_in_changes_between_members_as_percent_of_their_mean_size": 30.8}, "optB88-vdW against rev-vdW-DF2": {"on_each_member's_sign": {"agree": 2, "disagree": 0}, "on_each_pair's_order": {"agree": 0, "disagree": 1}, "mean_difference": -188.0, "mean_absolute_difference_as_percent_of_the_mean_size": 25.5, "mean_absolute_difference_in_changes_between_members_as_percent_of_their_mean_size": 115.4}}}, {"quantity": "the lowest temperature at which one dose of the precursor by itself leaves a C atom a nm² in broken ligands, in K", "methods_and_checks": ["Our own mean-field simulations of thermal ALD on one face of the film, every 25 °C from 50 to 650 °C, with rate constants from plane-wave DFT: rev-vdW-DF2's structures and vibrations, and each functional's single points. Doses are 10 Pa of the precursor for 2 s and 100 Pa of each co-reactant for 10 s. optB88-vdW is close kin to rev-vdW-DF2, and RPBE has no dispersion, which can give a molecule a false barrier to landing. The model has only the film's own surface and buries free carbon only where a quantity says so, so it can miss the decomposition that ends a real window. It assumes that by-products never return, so that an uphill cycle can run, that a dose of Si or B limits itself, and that just one layer of a compound film can react in a cycle, and mixes freely. It also assumes that H and a co-reactant's own species don't crowd the precursor's, though in DFT's layers they do. Many windows rest on that, so a note gives rev-vdW-DF2's value with shared crowding where it differs. Each cycle has its own list of steps, whose choice can change a carbon-bearing precursor's growth hundreds of times, and decide whether there is any. A full layer can jam, since a step's products need their whole size in it, which can give a false lack of growth. Growth can be very sensitive to those sizes: making one residue 7% smaller cut one cycle's a hundredfold, and giving fragments that differ only in H their own sizes, in place of one, moved some onsets by over 200 K, in several functionals alike. Growth counts as the film's where it's near its composition, the precursor doesn't go on depositing with its residues, and no one foreign solid stays favoured, with over one atom a nm² of its foreign elements on the face, through all the doses (in unlimited growth, the precursor's) of the last cycle, or of most of the last ones where they swing. One usually is after some dose, so a real film may be impure. Growth doesn't count as self-limited where a longer dose of the precursor, or of a co-reactant with Al or Zn, was found to raise the deposit steeply, to several layers. All four functionals put every checked deposition from a halide, a carbonyl or RuO4 too far uphill, by about half of its enthalpy's mean size, so a lack of growth, or etching, may be false even where they agree. This model missed our pass mark against published processes (70% of each outcome right, and temperatures within 50 K, better than guessing their median and 75% in order). So did an earlier version, whose cases guided its changes. It ran at its own doses, on flat faces, and is fitted to no case, but wasn't built blind to any. Growth counted, self-limited or not, at any temperature that the paper tried, unless one foreign solid stayed favoured. The figures are rev-vdW-DF2's. Its new cases are too few for a pass. Of 6 processes that grew the metal, it grew it in 3, but all of those are just old cases with one more dose. In 6 that grew an oxide or a nitride, it grew no metal, but nothing else either. For 7 precursors, its temperatures of decomposition were a mean 219 K from the published ones (42% of the absolute temperature; +162 K with its sign), or 120 K (23%; +40 K) if their carbon can become graphite, against 85 K for guessing their median. Many of the published ones are only upper bounds, and one is disputed. On the old cases, which are no test of the changes, it grew the metal in 19 of the 24 that did (RPBE in 4, and rev-vdW-DF2 in 2 if every adsorbate crowds every other), and wrongly in 3 of the 11 that didn't. It was off by 78 K (16%; +58 K) in 18 lowest reported temperatures of growth, against 47 K for guessing, and by 267 K (50%; +255 K) in 8 of decomposition, or 126 K (24%; +37 K) with graphite, against 86 K. Temperatures outside 50 to 650 °C count as those ends, and without graphite 9 of the 15 precursors didn't decompose below 650 °C. Most of the processes that grew the metal burn the ligands of Ru, Rh or Ir, and none confirms the model's growth from a chloride, or of a silicide or an aluminide. The model also missed our pass mark on published processes for Co, Cu, Ni, Pt, W and four nitrides, with no silicide or aluminide among them. They were listed beforehand, but the model was then changed after runs on closely related cycles, and a few weren't calculated. In rev-vdW-DF2 it grew the metal in 13 of 15 that did (7 if every adsorbate crowds every other, and 4 in RPBE), though two of those were only a Cu precursor's own decomposition. The count stayed at 13 until more of nitrogen's steps were added, which made it 14, but that came after these results had been seen, so the gain is no test. It grew the metal in just 2 of 12 more that had been set aside as poorer tests. It grew a conducting nitride in 2 of 10 that did, and only from 450 °C. Of 28 that gave an oxide, another nitride or nothing, it wrongly grew the conductor in 11 (4 with that crowding), and nothing in 14. With O₂ or O₃ as the only co-reactant, all 12 processes of Co, Cu, Ni and W really gave oxides, but it gave the metal in 7. It was off by a mean 122 K (23% of the absolute temperature; +89 K with its sign) in 11 lowest reported temperatures of growth, most of all on the nitrides, against 79 K for guessing their median. In 11 temperatures of decomposition, many only bounds and none on Cu or Ni, it was off by 264 K (51%; +264 K), or 135 K (26%; +84 K) with graphite, against 66 K. Those figures count as 650 °C the 2 that didn't grow below that, and the 7 that didn't decompose (1 with graphite)."], "members": [{"member": "Ir(100)", "note": "Perhaps lower in rev-vdW-DF2, r²SCAN+rVV10, optB88-vdW and RPBE. The precursor's carbon has no sink in the model's main runs, so any that stays shuts the face, and limits the growth by assumption. A lack of deposition by the precursor alone, or a window's upper end, is therefore no sign that it's stable. In the other limit, if its carbon can also become graphite with no barrier, which may be too easy, the precursor alone first goes on depositing at 175 °C in rev-vdW-DF2. Only bare C atoms and chains become graphite, so any other fragments can jam the face, and delay that by over 100 K.", "rev-vdW-DF2": 323.0, "r²SCAN+rVV10": 323.0, "optB88-vdW": 323.0, "RPBE": 323.0}, {"member": "Ir(111)", "note": "None up to 923 K in RPBE. Perhaps lower in rev-vdW-DF2, r²SCAN+rVV10 and optB88-vdW. The precursor's carbon has no sink in the model's main runs, so any that stays shuts the face, and limits the growth by assumption. A lack of deposition by the precursor alone, or a window's upper end, is therefore no sign that it's stable. In the other limit, if its carbon can also become graphite with no barrier, which may be too easy, the precursor alone first goes on depositing at 175 °C in rev-vdW-DF2. Only bare C atoms and chains become graphite, so any other fragments can jam the face, and delay that by over 100 K.", "rev-vdW-DF2": 323.0, "r²SCAN+rVV10": 323.0, "optB88-vdW": 323.0}, {"member": "Ir(211)", "note": "Perhaps lower in rev-vdW-DF2, r²SCAN+rVV10, optB88-vdW and RPBE. In the model all sites are alike, and each fragment and top has the best place that was found, so on this face every site can act as the step's edge, and the terraces have no paths of their own. As the precursor lands, a ligand already lets go of much of its hold on the metal, so its binding includes that, and its first barriers aren't those of the whole molecule. Whether a search finds such a form is partly chance, and can make similar precursors' binding differ by over 2 eV. The precursor's carbon has no sink in the model's main runs, so any that stays shuts the face, and limits the growth by assumption. A lack of deposition by the precursor alone, or a window's upper end, is therefore no sign that it's stable. In the other limit, if its carbon can also become graphite with no barrier, which may be too easy, the precursor alone first goes on depositing at 200 °C in rev-vdW-DF2. Only bare C atoms and chains become graphite, so any other fragments can jam the face, and delay that by over 100 K.", "rev-vdW-DF2": 323.0, "r²SCAN+rVV10": 323.0, "optB88-vdW": 323.0, "RPBE": 323.0}], "agreement": {"margin": 25.0, "all methods but RPBE": {"on_each_member's_sign": {"agree": 3, "disagree": 0}, "on_each_pair's_order": {"agree": 0, "disagree": 0, "too_close_to_tell": 3}}, "all methods": {"on_each_member's_sign": {"agree": 3, "disagree": 0}, "on_each_pair's_order": {"agree": 0, "disagree": 0, "too_close_to_tell": 3}}, "r²SCAN+rVV10 against rev-vdW-DF2": {"on_each_member's_sign": {"agree": 3, "disagree": 0}, "on_each_pair's_order": {"agree": 0, "disagree": 0, "too_close_to_tell": 3}, "mean_difference": 0.0, "mean_absolute_difference_as_percent_of_the_mean_size": 0.0, "mean_absolute_difference_in_changes_between_members_as_percent_of_their_mean_size": null}, "optB88-vdW against rev-vdW-DF2": {"on_each_member's_sign": {"agree": 3, "disagree": 0}, "on_each_pair's_order": {"agree": 0, "disagree": 0, "too_close_to_tell": 3}, "mean_difference": 0.0, "mean_absolute_difference_as_percent_of_the_mean_size": 0.0, "mean_absolute_difference_in_changes_between_members_as_percent_of_their_mean_size": null}, "RPBE against rev-vdW-DF2": {"on_each_member's_sign": {"agree": 2, "disagree": 0}, "on_each_pair's_order": {"agree": 0, "disagree": 0, "too_close_to_tell": 1}, "mean_difference": 0.0, "mean_absolute_difference_as_percent_of_the_mean_size": 0.0, "mean_absolute_difference_in_changes_between_members_as_percent_of_their_mean_size": null}}}, {"quantity": "the lowest temperature at which the precursor by itself goes on depositing if its carbon can also become graphite with no barrier, in K", "methods_and_checks": ["Our own mean-field simulations of thermal ALD on one face of the film, every 25 °C from 50 to 650 °C, with rate constants from plane-wave DFT: rev-vdW-DF2's structures and vibrations, and each functional's single points. Doses are 10 Pa of the precursor for 2 s and 100 Pa of each co-reactant for 10 s. optB88-vdW is close kin to rev-vdW-DF2, and RPBE has no dispersion, which can give a molecule a false barrier to landing. The model has only the film's own surface and buries free carbon only where a quantity says so, so it can miss the decomposition that ends a real window. It assumes that by-products never return, so that an uphill cycle can run, that a dose of Si or B limits itself, and that just one layer of a compound film can react in a cycle, and mixes freely. It also assumes that H and a co-reactant's own species don't crowd the precursor's, though in DFT's layers they do. Many windows rest on that, so a note gives rev-vdW-DF2's value with shared crowding where it differs. Each cycle has its own list of steps, whose choice can change a carbon-bearing precursor's growth hundreds of times, and decide whether there is any. A full layer can jam, since a step's products need their whole size in it, which can give a false lack of growth. Growth can be very sensitive to those sizes: making one residue 7% smaller cut one cycle's a hundredfold, and giving fragments that differ only in H their own sizes, in place of one, moved some onsets by over 200 K, in several functionals alike. Growth counts as the film's where it's near its composition, the precursor doesn't go on depositing with its residues, and no one foreign solid stays favoured, with over one atom a nm² of its foreign elements on the face, through all the doses (in unlimited growth, the precursor's) of the last cycle, or of most of the last ones where they swing. One usually is after some dose, so a real film may be impure. Growth doesn't count as self-limited where a longer dose of the precursor, or of a co-reactant with Al or Zn, was found to raise the deposit steeply, to several layers. All four functionals put every checked deposition from a halide, a carbonyl or RuO4 too far uphill, by about half of its enthalpy's mean size, so a lack of growth, or etching, may be false even where they agree. This model missed our pass mark against published processes (70% of each outcome right, and temperatures within 50 K, better than guessing their median and 75% in order). So did an earlier version, whose cases guided its changes. It ran at its own doses, on flat faces, and is fitted to no case, but wasn't built blind to any. Growth counted, self-limited or not, at any temperature that the paper tried, unless one foreign solid stayed favoured. The figures are rev-vdW-DF2's. Its new cases are too few for a pass. Of 6 processes that grew the metal, it grew it in 3, but all of those are just old cases with one more dose. In 6 that grew an oxide or a nitride, it grew no metal, but nothing else either. For 7 precursors, its temperatures of decomposition were a mean 219 K from the published ones (42% of the absolute temperature; +162 K with its sign), or 120 K (23%; +40 K) if their carbon can become graphite, against 85 K for guessing their median. Many of the published ones are only upper bounds, and one is disputed. On the old cases, which are no test of the changes, it grew the metal in 19 of the 24 that did (RPBE in 4, and rev-vdW-DF2 in 2 if every adsorbate crowds every other), and wrongly in 3 of the 11 that didn't. It was off by 78 K (16%; +58 K) in 18 lowest reported temperatures of growth, against 47 K for guessing, and by 267 K (50%; +255 K) in 8 of decomposition, or 126 K (24%; +37 K) with graphite, against 86 K. Temperatures outside 50 to 650 °C count as those ends, and without graphite 9 of the 15 precursors didn't decompose below 650 °C. Most of the processes that grew the metal burn the ligands of Ru, Rh or Ir, and none confirms the model's growth from a chloride, or of a silicide or an aluminide. The model also missed our pass mark on published processes for Co, Cu, Ni, Pt, W and four nitrides, with no silicide or aluminide among them. They were listed beforehand, but the model was then changed after runs on closely related cycles, and a few weren't calculated. In rev-vdW-DF2 it grew the metal in 13 of 15 that did (7 if every adsorbate crowds every other, and 4 in RPBE), though two of those were only a Cu precursor's own decomposition. The count stayed at 13 until more of nitrogen's steps were added, which made it 14, but that came after these results had been seen, so the gain is no test. It grew the metal in just 2 of 12 more that had been set aside as poorer tests. It grew a conducting nitride in 2 of 10 that did, and only from 450 °C. Of 28 that gave an oxide, another nitride or nothing, it wrongly grew the conductor in 11 (4 with that crowding), and nothing in 14. With O₂ or O₃ as the only co-reactant, all 12 processes of Co, Cu, Ni and W really gave oxides, but it gave the metal in 7. It was off by a mean 122 K (23% of the absolute temperature; +89 K with its sign) in 11 lowest reported temperatures of growth, most of all on the nitrides, against 79 K for guessing their median. In 11 temperatures of decomposition, many only bounds and none on Cu or Ni, it was off by 264 K (51%; +264 K), or 135 K (26%; +84 K) with graphite, against 66 K. Those figures count as 650 °C the 2 that didn't grow below that, and the 7 that didn't decompose (1 with graphite)."], "members": [{"member": "Ir(100)", "note": "With shared crowding, 473 K. The precursor's carbon has no sink in the model's main runs, so any that stays shuts the face, and limits the growth by assumption. A lack of deposition by the precursor alone, or a window's upper end, is therefore no sign that it's stable. In the other limit, if its carbon can also become graphite with no barrier, which may be too easy, the precursor alone first goes on depositing at 175 °C in rev-vdW-DF2. Only bare C atoms and chains become graphite, so any other fragments can jam the face, and delay that by over 100 K.", "rev-vdW-DF2": 448.0, "r²SCAN+rVV10": 448.0, "optB88-vdW": 473.0, "RPBE": 448.0}, {"member": "Ir(111)", "note": "The precursor's carbon has no sink in the model's main runs, so any that stays shuts the face, and limits the growth by assumption. A lack of deposition by the precursor alone, or a window's upper end, is therefore no sign that it's stable. In the other limit, if its carbon can also become graphite with no barrier, which may be too easy, the precursor alone first goes on depositing at 175 °C in rev-vdW-DF2. Only bare C atoms and chains become graphite, so any other fragments can jam the face, and delay that by over 100 K.", "rev-vdW-DF2": 448.0, "r²SCAN+rVV10": 473.0, "optB88-vdW": 448.0, "RPBE": 523.0}, {"member": "Ir(211)", "note": "In the model all sites are alike, and each fragment and top has the best place that was found, so on this face every site can act as the step's edge, and the terraces have no paths of their own. As the precursor lands, a ligand already lets go of much of its hold on the metal, so its binding includes that, and its first barriers aren't those of the whole molecule. Whether a search finds such a form is partly chance, and can make similar precursors' binding differ by over 2 eV. The precursor's carbon has no sink in the model's main runs, so any that stays shuts the face, and limits the growth by assumption. A lack of deposition by the precursor alone, or a window's upper end, is therefore no sign that it's stable. In the other limit, if its carbon can also become graphite with no barrier, which may be too easy, the precursor alone first goes on depositing at 200 °C in rev-vdW-DF2. Only bare C atoms and chains become graphite, so any other fragments can jam the face, and delay that by over 100 K.", "rev-vdW-DF2": 473.0, "r²SCAN+rVV10": 498.0, "optB88-vdW": 498.0, "RPBE": 448.0}], "agreement": {"margin": 25.0, "all methods but RPBE": {"on_each_member's_sign": {"agree": 3, "disagree": 0}, "on_each_pair's_order": {"agree": 0, "disagree": 0, "too_close_to_tell": 3}}, "all methods": {"on_each_member's_sign": {"agree": 3, "disagree": 0}, "on_each_pair's_order": {"agree": 0, "disagree": 1, "too_close_to_tell": 2}}, "r²SCAN+rVV10 against rev-vdW-DF2": {"on_each_member's_sign": {"agree": 3, "disagree": 0}, "on_each_pair's_order": {"agree": 0, "disagree": 0, "too_close_to_tell": 3}, "mean_difference": 16.7, "mean_absolute_difference_as_percent_of_the_mean_size": 3.7, "mean_absolute_difference_in_changes_between_members_as_percent_of_their_mean_size": null}, "optB88-vdW against rev-vdW-DF2": {"on_each_member's_sign": {"agree": 3, "disagree": 0}, "on_each_pair's_order": {"agree": 0, "disagree": 0, "too_close_to_tell": 3}, "mean_difference": 16.7, "mean_absolute_difference_as_percent_of_the_mean_size": 3.7, "mean_absolute_difference_in_changes_between_members_as_percent_of_their_mean_size": null}, "RPBE against rev-vdW-DF2": {"on_each_member's_sign": {"agree": 3, "disagree": 0}, "on_each_pair's_order": {"agree": 0, "disagree": 0, "too_close_to_tell": 3}, "mean_difference": 16.7, "mean_absolute_difference_as_percent_of_the_mean_size": 7.3, "mean_absolute_difference_in_changes_between_members_as_percent_of_their_mean_size": null}}}, {"quantity": "the width of the film's window of self-limited growth up to 400 °C, in K (25 for each temperature in it)", "methods_and_checks": ["Our own mean-field simulations of thermal ALD on one face of the film, every 25 °C from 50 to 650 °C, with rate constants from plane-wave DFT: rev-vdW-DF2's structures and vibrations, and each functional's single points. Doses are 10 Pa of the precursor for 2 s and 100 Pa of each co-reactant for 10 s. optB88-vdW is close kin to rev-vdW-DF2, and RPBE has no dispersion, which can give a molecule a false barrier to landing. The model has only the film's own surface and buries free carbon only where a quantity says so, so it can miss the decomposition that ends a real window. It assumes that by-products never return, so that an uphill cycle can run, that a dose of Si or B limits itself, and that just one layer of a compound film can react in a cycle, and mixes freely. It also assumes that H and a co-reactant's own species don't crowd the precursor's, though in DFT's layers they do. Many windows rest on that, so a note gives rev-vdW-DF2's value with shared crowding where it differs. Each cycle has its own list of steps, whose choice can change a carbon-bearing precursor's growth hundreds of times, and decide whether there is any. A full layer can jam, since a step's products need their whole size in it, which can give a false lack of growth. Growth can be very sensitive to those sizes: making one residue 7% smaller cut one cycle's a hundredfold, and giving fragments that differ only in H their own sizes, in place of one, moved some onsets by over 200 K, in several functionals alike. Growth counts as the film's where it's near its composition, the precursor doesn't go on depositing with its residues, and no one foreign solid stays favoured, with over one atom a nm² of its foreign elements on the face, through all the doses (in unlimited growth, the precursor's) of the last cycle, or of most of the last ones where they swing. One usually is after some dose, so a real film may be impure. Growth doesn't count as self-limited where a longer dose of the precursor, or of a co-reactant with Al or Zn, was found to raise the deposit steeply, to several layers. All four functionals put every checked deposition from a halide, a carbonyl or RuO4 too far uphill, by about half of its enthalpy's mean size, so a lack of growth, or etching, may be false even where they agree. This model missed our pass mark against published processes (70% of each outcome right, and temperatures within 50 K, better than guessing their median and 75% in order). So did an earlier version, whose cases guided its changes. It ran at its own doses, on flat faces, and is fitted to no case, but wasn't built blind to any. Growth counted, self-limited or not, at any temperature that the paper tried, unless one foreign solid stayed favoured. The figures are rev-vdW-DF2's. Its new cases are too few for a pass. Of 6 processes that grew the metal, it grew it in 3, but all of those are just old cases with one more dose. In 6 that grew an oxide or a nitride, it grew no metal, but nothing else either. For 7 precursors, its temperatures of decomposition were a mean 219 K from the published ones (42% of the absolute temperature; +162 K with its sign), or 120 K (23%; +40 K) if their carbon can become graphite, against 85 K for guessing their median. Many of the published ones are only upper bounds, and one is disputed. On the old cases, which are no test of the changes, it grew the metal in 19 of the 24 that did (RPBE in 4, and rev-vdW-DF2 in 2 if every adsorbate crowds every other), and wrongly in 3 of the 11 that didn't. It was off by 78 K (16%; +58 K) in 18 lowest reported temperatures of growth, against 47 K for guessing, and by 267 K (50%; +255 K) in 8 of decomposition, or 126 K (24%; +37 K) with graphite, against 86 K. Temperatures outside 50 to 650 °C count as those ends, and without graphite 9 of the 15 precursors didn't decompose below 650 °C. Most of the processes that grew the metal burn the ligands of Ru, Rh or Ir, and none confirms the model's growth from a chloride, or of a silicide or an aluminide. The model also missed our pass mark on published processes for Co, Cu, Ni, Pt, W and four nitrides, with no silicide or aluminide among them. They were listed beforehand, but the model was then changed after runs on closely related cycles, and a few weren't calculated. In rev-vdW-DF2 it grew the metal in 13 of 15 that did (7 if every adsorbate crowds every other, and 4 in RPBE), though two of those were only a Cu precursor's own decomposition. The count stayed at 13 until more of nitrogen's steps were added, which made it 14, but that came after these results had been seen, so the gain is no test. It grew the metal in just 2 of 12 more that had been set aside as poorer tests. It grew a conducting nitride in 2 of 10 that did, and only from 450 °C. Of 28 that gave an oxide, another nitride or nothing, it wrongly grew the conductor in 11 (4 with that crowding), and nothing in 14. With O₂ or O₃ as the only co-reactant, all 12 processes of Co, Cu, Ni and W really gave oxides, but it gave the metal in 7. It was off by a mean 122 K (23% of the absolute temperature; +89 K with its sign) in 11 lowest reported temperatures of growth, most of all on the nitrides, against 79 K for guessing their median. In 11 temperatures of decomposition, many only bounds and none on Cu or Ni, it was off by 264 K (51%; +264 K), or 135 K (26%; +84 K) with graphite, against 66 K. Those figures count as 650 °C the 2 that didn't grow below that, and the 7 that didn't decompose (1 with graphite)."], "members": [{"member": "Ir(100)", "note": "The precursor's carbon has no sink in the model's main runs, so any that stays shuts the face, and limits the growth by assumption. A lack of deposition by the precursor alone, or a window's upper end, is therefore no sign that it's stable. In the other limit, if its carbon can also become graphite with no barrier, which may be too easy, the precursor alone first goes on depositing at 175 °C in rev-vdW-DF2. Only bare C atoms and chains become graphite, so any other fragments can jam the face, and delay that by over 100 K.", "rev-vdW-DF2": 0.0, "r²SCAN+rVV10": 0.0, "optB88-vdW": 0.0, "RPBE": 75.0}, {"member": "Ir(111)", "note": "The precursor's carbon has no sink in the model's main runs, so any that stays shuts the face, and limits the growth by assumption. A lack of deposition by the precursor alone, or a window's upper end, is therefore no sign that it's stable. In the other limit, if its carbon can also become graphite with no barrier, which may be too easy, the precursor alone first goes on depositing at 175 °C in rev-vdW-DF2. Only bare C atoms and chains become graphite, so any other fragments can jam the face, and delay that by over 100 K.", "rev-vdW-DF2": 0.0, "r²SCAN+rVV10": 0.0, "optB88-vdW": 25.0, "RPBE": 0.0}, {"member": "Ir(211)", "note": "With shared crowding, 25 K. The precursor's own deposition leaves 0 K of rev-vdW-DF2's window if its carbon can also become graphite with no barrier. At 375 °C rev-vdW-DF2 favours solid C after Ir(acac)(CO)2, by 1.12 eV an atom. The model keeps such atoms on top, for another dose to remove, so a real film may be less pure, or that solid. In the model all sites are alike, and each fragment and top has the best place that was found, so on this face every site can act as the step's edge, and the terraces have no paths of their own. As the precursor lands, a ligand already lets go of much of its hold on the metal, so its binding includes that, and its first barriers aren't those of the whole molecule. Whether a search finds such a form is partly chance, and can make similar precursors' binding differ by over 2 eV. The precursor's carbon has no sink in the model's main runs, so any that stays shuts the face, and limits the growth by assumption. A lack of deposition by the precursor alone, or a window's upper end, is therefore no sign that it's stable. In the other limit, if its carbon can also become graphite with no barrier, which may be too easy, the precursor alone first goes on depositing at 200 °C in rev-vdW-DF2. Only bare C atoms and chains become graphite, so any other fragments can jam the face, and delay that by over 100 K.", "rev-vdW-DF2": 100.0, "r²SCAN+rVV10": 75.0, "optB88-vdW": 0.0, "RPBE": 0.0}], "agreement": {"margin": 25.0, "all methods but RPBE": {"on_each_member's_sign": {"agree": 0, "disagree": 0, "too_close_to_tell": 3}, "on_each_pair's_order": {"agree": 0, "disagree": 0, "too_close_to_tell": 3}}, "all methods": {"on_each_member's_sign": {"agree": 0, "disagree": 0, "too_close_to_tell": 3}, "on_each_pair's_order": {"agree": 0, "disagree": 1, "too_close_to_tell": 2}}, "r²SCAN+rVV10 against rev-vdW-DF2": {"on_each_member's_sign": {"agree": 1, "disagree": 0, "too_close_to_tell": 2}, "on_each_pair's_order": {"agree": 2, "disagree": 0, "too_close_to_tell": 1}, "mean_difference": -8.33, "mean_absolute_difference_as_percent_of_the_mean_size": 25.0, "mean_absolute_difference_in_changes_between_members_as_percent_of_their_mean_size": 25.0}, "optB88-vdW against rev-vdW-DF2": {"on_each_member's_sign": {"agree": 0, "disagree": 0, "too_close_to_tell": 3}, "on_each_pair's_order": {"agree": 0, "disagree": 0, "too_close_to_tell": 3}, "mean_difference": -25.0, "mean_absolute_difference_as_percent_of_the_mean_size": 125.0, "mean_absolute_difference_in_changes_between_members_as_percent_of_their_mean_size": 125.0}, "RPBE against rev-vdW-DF2": {"on_each_member's_sign": {"agree": 0, "disagree": 0, "too_close_to_tell": 3}, "on_each_pair's_order": {"agree": 0, "disagree": 1, "too_close_to_tell": 2}, "mean_difference": -8.33, "mean_absolute_difference_as_percent_of_the_mean_size": 175.0, "mean_absolute_difference_in_changes_between_members_as_percent_of_their_mean_size": 175.0}}}]}